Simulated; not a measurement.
{"film": "amorphous Ga₂O₃", "defect": "one added Cl", "series": "Added Cl atoms in amorphous Ga₂O₃, from site to site", "method": "Plane-wave PAW DFT in our DFT code, at the one k-point (¼, ¼, ¼) and at the film's own fixed lattice. r²SCAN found the structures, with the middle of a smooth cutoff at 330 eV in the searches and then at 540 eV. HSE06, DD-PBE0 and HISS are single points at those structures, at 510 eV. DD-PBE0 has 1/ε∞ = 0.307 of exact exchange, by the film's calculated ε∞, and HISS is a double range-separated hybrid. An even number of electrons was relaxed without spin, and then tested for a lower magnetic state in r²SCAN, but not in the hybrids. \"HSE06, relaxed\" is no single point, but has each structure converged again in HSE06. At each charge DFT relaxed starting structures about the site. Where a first round of those gave a form of the wanted sort, with an even number of electrons, a learned potential proposed more. The lowest form of that sort was taken, which needn't be the lowest in the cell. Where hops were searched, it then settled, step by step, into any lower minimum that it reaches with its charge kept, either over less than 0.2 eV or, if that minimum is no hop away, by a way no higher than its lowest hop. The film wasn't annealed about it. Only the ion Cl⁻ was searched, between the film's atoms or in the place of an O that it pushes out. The first starts lay within about 3.5 Å of the chosen O, and were followed wherever they relaxed to. A hop moves the defect by over 1.5 Å, or changes which anions are bonded to each other. It keeps its charge all the way, and in r²SCAN has a barrier back of at least 0.15 eV. Ways on which the charge leaves for a band weren't aimed at, and don't count. A move of under 2.5 Å counts only if the ion both loses a metal and gains one. Changing places with an O was hardly searched. A hop may only cross the void that it's in, and leaving that can take several times as much, so the lowest doesn't show how mobile it is. A hop's barrier is r²SCAN's highest saddle over the start, with no zero-point energy or correction for images. Where it has several, those within 0.1 eV of that one were tested too, and some lower ones, as where its prefactor is large. Its rate adds the waiting time over any of them that lengthens the wait by a quarter or more in some method. An untested one may still be the slowest. A rate is along that one way, and counts no time in any minimum but the start. A hop's end may fall further. A single hop may be undone, so these aren't the activation energies of diffusion. Climbing-image nudged elastic bands (NEBs) ran towards the likeliest neighbouring minima. A saddle was sought at each hump, and any that converged was relaxed down both sides, until saddles, or NEBs with no hump, joined the two ends, or a few rounds had run. The lowest hops found are given, with each sort of end in turn. Rates are from harmonic transition-state theory with quantum modes and no thermal expansion, times Skodje and Truhlar's tunnelling factor for a parabolic barrier. A prefactor is one saddle's rate divided by exp(−barrier/kT), so it includes the zero-point energy, which the barrier leaves out. Every method's rate has r²SCAN's prefactor, in which any other mode within 15 cm⁻¹ of zero counts as 15. The modes are the whole cell's, at the lower cutoff. Structures and charges are r²SCAN's. A way that was still unjoined after a few rounds of NEBs was dropped, unless those put it under every joined hop, in which case more were run. In, Ga and Zn count as bonded to O, F or N within 2.65, 2.35 and 2.5 Å, and to Cl within 0.35 more. Two anions are bonded within 2.1 Å, or 2.3 with Cl. A metal's count of O leaves out an added O₂. Its bond to O is broken or made if it passes that length by 0.15 Å on both sides.", "film's_making": "The film is modelled by 8 cubic, periodic and stoichiometric cells of 180 atoms, with no surface and no hydrogen of their own. A learned potential cooled each from a melt, at 10 K/ps from 1,900 to 700 K, at no pressure. r²SCAN relaxed the cells to zero pressure, though a cube keeps a shear stress of about 1 GPa, and aged them: it put a vacancy (neutral, and +2) or a proton at each O, or a hydride beside each metal atom, relaxed, undid that and relaxed again, and kept any form that was over 0.04 eV lower with no O–O or metal–metal bond. A wider search can still find lower ones. A sputtered or ALD film isn't made so, and its structure may differ.", "known_errors": "At 14 sites of seven such defects in two compositions, r²SCAN's search was repeated with about twice the starts and paths. Two, of F and Cl in an O's place, found lower starts and hadn't ended. Of the others' 14 lowest barriers, eight stayed within 0.05 eV, and six fell, by 3 to 23%, so a lower hop is often missed. Converged again in cells four times as large, in r²SCAN at the lower cutoff, 13 barriers moved by 0.06 eV (root mean square; 4% of their mean), and one of them by about 20%. Another, which moves 26 atoms, didn't converge there. At the same structures, 94 r²SCAN barriers, none of them O₂'s, differed in VASP by 0.05 eV (root mean square; 4% of their mean), and the oxide ion's by 9%. Against the RPA at the same structures, 131 barriers of F, Cl, N₂ and the oxide ion differed by 8% in r²SCAN, 4% in HSE06, 5% in DD-PBE0 and 14% in HISS (root mean squares, over their mean of 1.3 eV). These defects' prefactors weren't tested, and nor was the harmonic approximation.", "lab_check": "We know of no measured barrier or rate that is surely this defect's, so these values are unchecked.", "cell": {"atoms": "Ga72 O108", "side_Å": 12.8, "film's_density_g/cm³": 5.26}, "site": "cell 7, site 179, an O that was chosen at random, apart from its cell's others", "charges": [{"charge": "−1", "start": {"it_is": "a chloride ion", "its_anions": [{"atom": "Cl", "its_metals_(and_how_many_O_each_has)": "Ga at 2.33 Å (4 O)", "Bader_charge_e": -0.69}]}, "search": "63 relaxations at neighbouring places, 53 NEBs and 47 saddles, some of which may be the same", "hops": [{"hop": "Cl moves to another place", "its_move_Å": 2.08, "its_metals": {"kept": "none", "lost": "Ga", "gained": "Ga2"}, "saddles_on_the_way": 8, "film's_change": {"furthest_move": "Cl by 2.08 Å", "move_over_0.5_Å": "1 Cl, 15 O and 10 Ga", "bonds_broken": "9 Ga–O", "bonds_made": "9 Ga–O"}, "saddle": {"its_unstable_mode_moves_most": "Cl", "its_anions": [{"atom": "Cl", "its_metals_(and_how_many_O_each_has)": "Ga at 2.56 Å (4 O)", "Bader_charge_e": -0.72}], "atoms_within_3.5_Å_of_the_moving_Cl_xyz": "Cl 0.00 0.00 0.00; Ga -2.38 0.89 -0.28; O -2.23 0.63 1.57; O 1.64 -1.14 2.00; O -1.75 0.90 -2.09; O 0.52 -0.12 -2.82; Ga 0.13 1.67 -2.40; Ga -1.26 -0.88 -2.51; Ga 1.13 -2.74 1.22; O -0.03 2.80 1.61; O -2.45 -1.72 -1.28; O 3.12 -0.11 -1.10; Ga 0.48 -0.48 3.32; O -0.34 -3.44 0.41", "imaginary_wavenumber_cm⁻¹": 70}, "end": {"it_is": "a chloride ion", "its_anions": [{"atom": "Cl", "its_metals_(and_how_many_O_each_has)": "Ga at 2.33 Å (4 O), Ga at 2.51 Å (4 O)", "Bader_charge_e": -0.68}]}, "end_over_the_start_eV": {"r²SCAN": 1.39, "HSE06": 1.44, "DD-PBE0": 1.54, "HISS": 1.76, "HSE06, relaxed": 1.44}, "barrier_eV": {"r²SCAN": 1.71, "HSE06": 1.84, "DD-PBE0": 1.98, "HISS": 2.29, "HSE06, relaxed": 1.84}, "barrier's_range_across_methods": {"eV": 0.58, "percent_of_their_mean": 30}, "zero-point_change_eV": -0.09, "rates": {"100 °C": {"prefactor_THz": 49.0, "log10_of_the_rate_per_second": {"r²SCAN": -9.4, "HSE06": -11.1, "DD-PBE0": -13.1, "HISS": -17.2, "HSE06, relaxed": -11.2}, "range_in_decades": 7.9}, "250 °C": {"prefactor_THz": 28.0, "log10_of_the_rate_per_second": {"r²SCAN": -3.0, "HSE06": -4.2, "DD-PBE0": -5.7, "HISS": -8.6, "HSE06, relaxed": -4.3}, "range_in_decades": 5.6}, "400 °C": {"prefactor_THz": 22.0, "log10_of_the_rate_per_second": {"r²SCAN": 0.6, "HSE06": -0.4, "DD-PBE0": -1.5, "HISS": -3.8, "HSE06, relaxed": -0.4}, "range_in_decades": 4.4}}, "notes": ["Much of the cell rearranges on the way, so its barrier and prefactor may depend strongly on the cell's size."]}, {"hop": "Cl moves to another place", "its_move_Å": 2.95, "its_metals": {"kept": "Ga", "lost": "none", "gained": "Ga2"}, "saddles_on_the_way": 1, "film's_change": {"furthest_move": "Cl by 2.95 Å", "move_over_0.5_Å": "1 Cl, 1 O and 2 Ga", "bonds_broken": "1 Ga–O", "bonds_made": "3 Ga–O"}, "saddle": {"its_unstable_mode_moves_most": "Cl", "its_anions": [{"atom": "Cl", "its_metals_(and_how_many_O_each_has)": "Ga at 2.40 Å (4 O), Ga at 2.64 Å (5 O)", "Bader_charge_e": -0.7}], "atoms_within_3.5_Å_of_the_moving_Cl_xyz": "Cl 0.00 0.00 0.00; Ga -0.77 -1.14 1.97; Ga 0.34 1.69 2.00; O 1.41 0.09 2.46; O -0.22 0.26 -2.82; O -1.44 -2.44 0.75; O -1.21 0.56 2.62; Ga 0.77 1.71 -2.31; O 1.96 2.03 1.03; O -2.55 -0.48 -1.55; Ga -1.97 -2.10 -0.97; Ga -3.18 0.88 -0.55; O -0.35 2.95 -1.64; Ga 0.75 -1.35 -3.02; O -0.83 -2.35 -2.38; Ga 3.01 0.54 1.62", "imaginary_wavenumber_cm⁻¹": 53}, "end": {"it_is": "a chloride ion", "its_anions": [{"atom": "Cl", "its_metals_(and_how_many_O_each_has)": "Ga at 2.43 Å (5 O), Ga at 2.43 Å (4 O), Ga at 2.69 Å (5 O)", "Bader_charge_e": -0.67}]}, "end_over_the_start_eV": {"r²SCAN": 1.7, "HSE06": 1.73, "DD-PBE0": 1.74, "HISS": 1.86, "HSE06, relaxed": 1.73}, "barrier_eV": {"r²SCAN": 1.91, "HSE06": 1.89, "DD-PBE0": 1.87, "HISS": 1.93, "HSE06, relaxed": 1.9}, "barrier's_range_across_methods": {"eV": 0.06, "percent_of_their_mean": 3}, "zero-point_change_eV": 0.03, "rates": {"100 °C": {"prefactor_THz": 1.1, "log10_of_the_rate_per_second": {"r²SCAN": -13.7, "HSE06": -13.5, "DD-PBE0": -13.2, "HISS": -14.0, "HSE06, relaxed": -13.6}, "range_in_decades": 0.8}, "250 °C": {"prefactor_THz": 1.3, "log10_of_the_rate_per_second": {"r²SCAN": -6.2, "HSE06": -6.1, "DD-PBE0": -5.9, "HISS": -6.5, "HSE06, relaxed": -6.1}, "range_in_decades": 0.5}, "400 °C": {"prefactor_THz": 1.4, "log10_of_the_rate_per_second": {"r²SCAN": -2.1, "HSE06": -2.0, "DD-PBE0": -1.9, "HISS": -2.3, "HSE06, relaxed": -2.1}, "range_in_decades": 0.4}}}], "barriers_of_the_other_hops_that_were_found,_in_r²SCAN_at_the_lower_cutoff_eV": [3.07, 3.65], "notes": ["While its hops were searched, it settled 0.65 eV under the first search's lowest form, in r²SCAN, and they start from there."]}], "note_on_the_runs": "A run of rough relaxations has up to four, with the time of all and the steps of the longest.", "run_times": ["rough r²SCAN relaxations of a search, in our DFT code, 18 runs (181 atoms): 211 to 3,577 s each on 4 vCPUs (AMD EPYC, Intel Xeon).", "rough r²SCAN bands, with their saddles and descents, in our DFT code, 53 runs (181 atoms): 333 to 7,546 s each on 4 vCPUs (AMD EPYC, Intel Xeon).", "r²SCAN saddle search and single point, in our DFT code, 2 runs (181 atoms): 301 to 667 s each on 8 vCPUs (AMD EPYC, Intel Xeon).", "single points in HSE06, DD-PBE0, HISS, with the search for lower states, in our DFT code, 4 runs (181 atoms): 38 to 54 s each on one H100.", "HSE06 saddle search and single point, in our DFT code, 2 runs (181 atoms): 29 to 31 s each on one H100.", "r²SCAN relaxation and single point, in our DFT code, 2 runs (181 atoms): 278 to 279 s each on 8 vCPUs (AMD EPYC, Intel Xeon).", "HSE06 relaxation and single point, in our DFT code, 2 runs (181 atoms): 23 to 31 s each on one H100.", "the whole cell's rough r²SCAN force constants, by finite differences, in our DFT code, 3 runs (181 atoms): 180 to 188 s each on one H100."]}